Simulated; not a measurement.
{"formula": "RaCO3", "space_group": "Pnma", "property": "Bader charges", "method": {"name": "r²SCAN, with Bader's analysis of the density", "program": "our DFT code", "known_error": "In our tests on over 100 crystals, our DFT code's and VASP's mean charges of an element differed by 0.01 e in the median, and by about 0.3 e at most, in perchlorates, where our DFT code's match a calculation with all the electrons."}, "notes": ["A Bader charge is not an oxidation state: in a salt it's usually smaller, and in an alloy it also counts how the atoms share the space.", "Our own script averages the atoms' charges, and gives any maximum of the density on a bond between two like atoms of a non-metal or metalloid to those atoms.", "The values leave out spin–orbit coupling.", "The remaining notes are on the crystal's structure and ground state.", "Nearly all the compounds of Ra from which the hull is built are copies of like elements' compounds, so a missing competing phase is likelier than usual.", "The gap in r²SCAN is typically 20 to 30% too narrow, by our tests."], "structure": {"cell": {"a": 6.639, "b": 5.442, "c": 9.173}, "sites": [["Ra", "4c", 0.2462, 0.25, 0.0837], ["C", "4c", 0.0782, 0.25, 0.7446], ["O", "4c", 0.0842, 0.25, 0.604], ["O", "8d", 0.0783, 0.0446, 0.815]], "relaxed_in": "r²SCAN", "starting_structure": "a guess, made by putting other elements into another crystal's structure, with its cell estimated from like compounds, by learned potentials and a fit to DFT's volumes"}, "values": {"mean_charges_e": {"Ra": 1.72, "C": 2.32, "O": -1.35}, "mean_basin_volumes_Å3": {"Ra": 28.6, "C": 3.2, "O": 16.8}}, "ground_state": {"method": "r²SCAN", "program": "our DFT code", "energy_above_hull_meV_per_atom": 0, "magnetic_order": "none"}, "run_times": {"this_property": ["Our DFT code, r²SCAN single point with Bader charges (20 atoms, 120 k-points): 53 s on 4 vCPUs (Intel Xeon)."]}}